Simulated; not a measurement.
{"material": "I4/m Nb₄N₅(100) on C2/m AlNbO₄(001)", "family": "metals on semiconductors and insulators", "design": {"substrate": "AlNbO4", "film": "Nb4N5", "fit": 1}, "method": "One abrupt interface between two stoichiometric slabs in vacuum, at 0 K, with the film strained to the substrate. Indices are on the axes of each space group's standard setting. Each crystal was relaxed beforehand in r²SCAN+rVV10 in VASP. The learned potential PET-MAD ranked its faces and endings, and with D3 chose the arrangement, and but for magnetic metals and some other magnets set the film's thinning and inner displacements and each slab's far face, which DFT holds as they are. r²SCAN+rVV10 in our DFT code (PAW, 480 eV, dipole correction) relaxed up to 6 Å on each side of the interface, and the same atoms of each slab alone, for up to three pairs of endings. The values are those of the pair with the highest work of separation less the cost of its two cuts, which is the potential's less what the bare slabs gain in DFT. Band edges are those of the unstrained bulk crystals in HSE06, plus any spin–orbit shift from r²SCAN in VASP, lined up by the atoms' potentials in each slab's middle, and followed to the interface along any field there.", "check_against_measurements": {"summary": "The barriers were compared with published measurements on 249 pairs, whatever face was measured and with a pair's two barriers related by its measured gap, and were 0.45 eV off for electrons and 0.53 for holes (root mean square), with the largest misses on wide gaps. Their differences between two substrates under one metal beat predicting none, though for electrons only narrowly without the gaps of over 5 eV, but those between two metals on one substrate didn't: they were 0.44 eV off against 0.38, though 70% of those measured at 0.2 eV or more had the right sign. The works were compared with those of 62 pairs, mostly from liquid drops on ceramics or glass and then raised by 28% (the median by which the solid metals' calculated surface energies exceed their liquids' measured surface tensions), and were 0.76 J/m² too high on average, most of all on nitrides, SiC and diamond, and their differences were worse than predicting none (1.04 against 0.54 J/m²). The dipole is unchecked. Where two metals' barriers were calculated to differ by 0.65 eV or more, the measured difference was typically a third of that, so a ranking of metals is the calculation's, and may not hold in real contacts. The 25 electron barriers that were calculated at 0.6 eV or less, with 1.5 eV or more for holes, were 0.5 eV too low on average. About a fifth of the library was added after this comparison: most of its magnets, ordered alloys and semimetals, every crystal of over 24 atoms, and those with Pr, Nd or a noble gas. Eleven electron barriers with those metals, seven of them Cr's, were then 0.77 eV off, or 0.43 without Cr on BN, which was 2.2 eV too low. Three more were stopped unfinished.", "properties": {"electron barrier": {"bar": "missed, with an error in a change of substrate of 0.63 eV, against a bar of 0.40 and 1.31 for predicting no change", "least_change_taken_as_resolved": "0.65 eV"}, "hole barrier": {"bar": "missed, with an error in a change of substrate of 0.80 eV, against a bar of 0.40 and 1.71 for predicting no change", "least_change_taken_as_resolved": "0.8 eV"}}, "failed": {"a barrier's change between two metals on one substrate": "an error of 0.44 eV, against a bar of 0.40 and 0.38 for predicting no change", "work of separation": "an error in a change of 1.04 J/m², against a bar of 0.45 and 0.54 for predicting no change"}}, "known_limit": "Against measurements of liquid metals on crystals with a gap, this method's works of separation did worse than predicting no change. They are those of ideal, clean faces, and can be many times the measured ones, above all on diamond, SiC and nitrides. Our DFT code often warns that a k-mesh, which is shifted off Γ, lacks the crystal's symmetry. For 107 bulk crystals with that warning, the HSE06 gaps were within 0.1 eV of VASP's. Its effect on the slabs is untested.", "warnings": ["Nothing tests how far the two crystals would react in time, or whether this interface could be grown. Other faces, endings or oxygen contents can give very different values."], "caution": "Some of these results are doubtful; see the notes after them.", "substrate": {"formula": "AlNbO4", "space_group": "C2/m", "lattice_lengths_A": [12.107, 3.755, 6.469], "face": "(001)", "cells_in_the_ending": 1, "outer_planes_before_relaxing": "AlO₂, NbO at 0.5 Å, O at 2.1 Å, O at 2.4 Å", "on_the_relaxed_bare_face": "each element's outermost atom lies at a depth of 0.0 Å for O, 0.4 Å for Al and 0.6 Å for Nb", "hse06_gap_eV": 5.12, "r2scan_rvv10_gap_without_spin_orbit_coupling_eV": 4.04, "spin_orbit_coupling_included": true, "bare_ionisation_energy_eV": 8.36, "bare_electron_affinity_eV": 3.25}, "film": {"formula": "Nb4N5", "space_group": "I4/m", "lattice_lengths_A": [6.866, 6.866, 4.275], "face": "(100)", "cells_in_the_ending": 1, "outer_planes_before_relaxing": "NbN, NbN at 0.8 Å, NbN at 1.4 Å, NbN at 2.1 Å", "on_the_relaxed_bare_face": "each element's outermost atom lies at a depth of 0.0 Å for N and 0.3 Å for Nb", "note": "The lattice lengths are the unstrained crystal's, and the bare levels the strained film's.", "bare_work_function_eV": 3.22}, "fit": "3 cells of Nb₄N₅(100) on 4 of AlNbO₄(001), with [011] along [130], in 90.9 Å² and 252 atoms; the film is strained by +4.6% and −1.3% in the plane and −0.6% along its normal", "values": {"electron_barrier_eV": 0.38, "hole_barrier_eV": 4.74, "work_of_separation_J_per_m2": 1.05, "shortest_distance_across_A": 1.95, "interface_dipole_eV": -0.41}, "standard_errors": {"electron_barrier_eV": 0.2, "hole_barrier_eV": 0.2, "interface_dipole_eV": 0.2}, "definitions": {"electron_barrier_eV": "The substrate's conduction edge less the Fermi level.", "hole_barrier_eV": "The Fermi level less the substrate's valence edge.", "work_of_separation_J_per_m2": "The energy to part the interface into two relaxed slabs, with the film still strained.", "shortest_distance_across_A": "The shortest distance between an atom of the substrate and one of the film.", "interface_dipole_eV": "How far joining raises the film's levels against the substrate's, from where a common vacuum level puts them.", "standard_errors": "Rough allowances for tied endings, a field in a slab, charge in r²SCAN's bands or a semimetal's gap on the k-mesh. They aren't statistical, and leave out the method's own error."}, "search": ["the learned potential PET-MAD, with D3's dispersion, relaxed 48 placings of 3 pairs of endings, and has a work of separation of 1.19 J/m² for this one", "AlNbO₄ ends, before relaxing and in one cell of its face, in AlO₂, NbO at 0.5 Å, O at 2.1 Å, O at 2.4 Å", "Nb₄N₅ ends, before relaxing and in one cell of its face, in NbN, NbN at 0.8 Å, NbN at 1.4 Å, NbN at 2.1 Å"], "other_endings": ["in the same DFT with Nb₄N₅ ending in NbN, NbN at 0.8 Å, N at 1.5 Å, NbN at 2.2 Å, which ranks 0.18 J/m² behind: electron barrier 0.47 eV, hole barrier 4.65 eV, dipole −0.74 eV and work of separation 1.01 J/m², with a bare work function of 2.97 eV for Nb₄N₅ and Nb–O nearest across (its joined cell's furthest atom, of O, moved 1.33 Å; less sure, for a rearranged joined cell)", "in the same DFT with Nb₄N₅ ending in N, NbN at 0.7 Å, NbN at 1.4 Å, NbN at 2.0 Å, which ranks 0.22 J/m² behind: electron barrier 1.15 eV, hole barrier 3.97 eV, dipole +0.12 eV and work of separation 0.83 J/m², with a bare work function of 4.52 eV for Nb₄N₅ and N–Al nearest across (its joined cell's furthest atom, of O, moved 1.23 Å; less sure, for a rearranged joined cell and the start of a reaction or of mixing)"], "bonding": "shortest distance across 1.95 Å (N–Al, the film's atom first); contacts within 1.17 times their covalent radii and 0.7 Å of both atoms' shortest: N–Al 1.1 per nm² at 1.95 Å, Nb–O 8.8 per nm² at 2.05–2.68 Å, N–Nb 2.2 per nm² at 2.24–2.39 Å, Nb–Nb 1.1 per nm² at 3.77 Å", "structure": {"cell_A": [[-5.632, 6.054, 0.0], [-9.387, -6.054, 0.0], [0.0, 0.0, 44.8]], "symbols": "O O Al O Nb O O Nb O Al O O O O Al O Nb O O Nb O Al O O O O Al O Nb O O Nb O Al O O O O Al O Nb O O Nb O Al O O O O Al O Nb O O Nb O Al O O O O Al O Nb O O Nb O Al O O O O Al O Nb O O Nb O Al O O O O Al O Nb O O Nb O Al O O O O Al O Nb O O Nb O Al O O O O Al O Nb O O Nb O Al O O O O Al O Nb O O Nb O Al O O O O Al O Nb O O Nb O Al O O N N Nb N Nb Nb N Nb N N N Nb N Nb Nb N Nb N N N Nb N Nb Nb N Nb N N N Nb N Nb Nb N Nb N N N Nb N Nb Nb N Nb N N N Nb N Nb Nb N Nb N N N Nb N Nb Nb N Nb N N N Nb N Nb Nb N Nb N N N Nb N Nb Nb N Nb N N N Nb N Nb Nb N Nb N N N Nb N Nb Nb N Nb N N N Nb N Nb Nb N Nb N", "substrate_atoms": 144, "positions_from_the_learned_potential_A": [[-9.39, 2.04, 6.75], [-5.63, -1.78, 6.89], [-3.75, -2.21, 7.13], [-3.75, -0.22, 7.01], [-9.39, 0.3, 7.4], [-3.76, -2.32, 8.92], [-9.39, 0.44, 9.19], [-3.76, -2.17, 10.71], [-5.63, -1.65, 10.91], [-9.39, 0.29, 11.04], [-3.75, -0.05, 11.26], [-9.39, 2.11, 11.3], [-3.75, -2.0, 12.99], [-9.39, 0.17, 13.02], [-3.75, -0.18, 13.23], [-11.26, 1.76, 13.4], [-9.39, 2.28, 13.61], [-3.75, -0.33, 15.06], [-9.39, 2.42, 15.39], [-3.75, -0.19, 16.85], [-9.39, 0.33, 17.05], [-9.39, 2.27, 17.22], [-11.26, 1.92, 17.43], [-3.75, -1.96, 17.46], [-3.76, 0.0, 19.18], [-9.38, 2.12, 19.21], [-11.27, 1.79, 19.37], [-5.59, -2.35, 19.5], [-3.75, -1.79, 19.67], [-11.45, 1.5, 21.22], [-3.64, -1.62, 21.48], [-11.12, 1.35, 22.96], [-9.33, 0.91, 22.81], [-3.72, -1.73, 23.2], [-5.19, -2.73, 23.45], [-11.35, -0.29, 24.14], [-5.63, 2.04, 6.75], [-7.51, 4.27, 6.89], [-5.63, 3.84, 7.13], [-5.63, 5.83, 7.01], [-5.63, 0.3, 7.4], [-5.63, 3.74, 8.92], [-5.63, 0.44, 9.19], [-5.64, 3.88, 10.71], [-7.51, 4.41, 10.91], [-5.63, 0.29, 11.04], [-5.63, 6.0, 11.26], [-5.63, 2.11, 11.3], [-5.63, 4.05, 12.99], [-5.63, 0.17, 13.02], [-5.63, 5.88, 13.23], [-7.51, 1.76, 13.4], [-5.63, 2.28, 13.61], [-5.63, 5.72, 15.06], [-5.63, 2.42, 15.39], [-5.63, 5.86, 16.85], [-5.63, 0.33, 17.05], [-5.63, 2.27, 17.22], [-7.51, 1.92, 17.43], [-5.63, 4.1, 17.46], [-0.01, 0.0, 19.25], [-5.62, 2.17, 19.18], [-7.49, 1.79, 19.35], [-7.5, 3.74, 19.49], [-5.67, 4.28, 19.78], [-7.33, 1.59, 21.15], [-5.83, 4.44, 21.59], [-7.46, 1.23, 22.89], [-5.81, 2.39, 23.3], [-5.76, 4.4, 23.37], [-8.17, 3.11, 23.72], [-6.44, -0.3, 23.33], [-11.27, -4.01, 6.75], [-13.14, -1.78, 6.89], [-11.26, -2.21, 7.13], [-11.26, -0.22, 7.01], [-1.88, 0.3, 7.4], [-11.27, -2.32, 8.92], [-1.88, 0.44, 9.19], [-11.27, -2.17, 10.71], [-13.14, -1.65, 10.91], [-1.88, 0.29, 11.04], [-11.26, -0.05, 11.26], [-11.27, -3.94, 11.3], [-11.26, -2.0, 12.99], [-1.88, 0.17, 13.02], [-11.26, -0.18, 13.23], [-3.75, 1.76, 13.4], [-11.26, -3.77, 13.61], [-11.26, -0.33, 15.06], [-11.26, -3.63, 15.39], [-11.26, -0.19, 16.85], [-1.88, 0.33, 17.05], [-11.26, -3.78, 17.22], [-3.75, 1.92, 17.43], [-11.26, -1.96, 17.46], [-11.28, -0.03, 19.15], [-11.28, -3.87, 19.23], [-3.77, 1.82, 19.39], [-3.78, 3.76, 19.63], [-11.28, -1.76, 19.77], [-3.85, 1.69, 21.32], [-11.41, -1.43, 21.59], [-3.92, 1.77, 23.09], [-11.38, -3.51, 23.35], [-11.77, -1.74, 23.28], [-4.04, 3.92, 23.77], [-3.62, 0.01, 23.69], [-7.51, -4.01, 6.75], [-9.39, -1.78, 6.89], [-7.51, -2.21, 7.13], [-7.51, -0.22, 7.01], [-13.14, 0.3, 7.4], [-7.51, -2.32, 8.92], [-13.14, 0.44, 9.19], [-7.51, -2.17, 10.71], [-9.39, -1.65, 10.91], [-13.14, 0.29, 11.04], [-7.51, -0.05, 11.26], [-7.51, -3.94, 11.3], [-7.51, -2.0, 12.99], [-13.14, 0.17, 13.02], [-7.51, -0.18, 13.23], [-9.39, -4.3, 13.4], [-7.51, -3.77, 13.61], [-7.51, -0.33, 15.06], [-7.51, -3.63, 15.39], [-7.51, -0.19, 16.85], [-13.14, 0.33, 17.05], [-7.51, -3.78, 17.22], [-9.39, -4.13, 17.43], [-7.51, -1.96, 17.46], [-7.49, -0.04, 19.16], [-7.53, -3.9, 19.17], [-9.4, -4.22, 19.41], [-9.41, -2.24, 19.59], [-7.49, -1.82, 19.69], [-9.37, -4.14, 21.3], [-7.24, -1.94, 21.47], [-9.32, -3.9, 23.08], [-7.33, -3.96, 23.55], [-6.9, -2.05, 23.22], [-8.79, -1.91, 23.47], [-9.54, -5.79, 23.5], [-3.23, 1.31, 38.05], [-4.55, 3.91, 37.42], [-13.12, -0.19, 37.31], [-9.6, -5.61, 37.04], [-6.38, 4.45, 36.55], [-2.21, 1.03, 36.55], [-2.82, -1.0, 36.11], [-3.7, 3.66, 35.43], [-12.34, -0.42, 35.49], [-5.72, 4.25, 34.77], [-1.6, 0.84, 34.14], [-2.18, -1.19, 34.0], [-12.27, -2.63, 33.37], [-3.56, 1.42, 33.34], [-4.9, 4.01, 32.86], [-13.75, 0.01, 32.7], [-7.8, 2.67, 32.07], [-6.93, 4.61, 32.04], [-2.83, 1.2, 31.39], [-4.36, 3.85, 30.73], [-12.88, -0.26, 30.7], [-9.4, -5.68, 30.08], [-6.37, 4.44, 29.94], [-2.04, 0.98, 29.46], [-2.75, -1.03, 29.28], [-3.54, 3.63, 28.73], [-12.23, -0.44, 28.65], [-5.54, 4.17, 28.05], [-1.51, 0.78, 27.27], [-7.43, 4.73, 27.31], [-12.09, -2.69, 26.64], [-3.57, 1.36, 26.81], [-4.73, 3.95, 26.23], [-13.58, -0.03, 26.04], [-7.22, 2.56, 25.49], [-6.54, 4.52, 25.2], [-4.48, -2.73, 38.05], [-5.8, -0.13, 37.42], [-4.98, 1.83, 37.31], [-7.1, 2.46, 37.04], [-7.64, 0.41, 36.55], [-9.09, 3.05, 36.55], [-9.7, 1.02, 36.11], [-4.95, -0.38, 35.43], [-4.2, 1.6, 35.49], [-6.97, 0.21, 34.77], [-8.48, 2.86, 34.14], [-9.06, 0.83, 34.0], [-4.13, -0.61, 33.37], [-4.81, -2.61, 33.34], [-6.16, -0.02, 32.86], [-5.61, 2.03, 32.7], [-9.05, -1.37, 32.07], [-8.18, 0.58, 32.04], [-9.71, 3.22, 31.39], [-5.61, -0.19, 30.73], [-4.74, 1.76, 30.7], [-6.91, 2.4, 30.08], [-7.64, 0.42, 29.96], [-8.94, 2.99, 29.44], [-9.67, 1.01, 29.32], [-4.85, -0.41, 28.7], [-4.12, 1.58, 28.69], [-6.83, 0.18, 28.03], [-8.44, 2.85, 27.17], [-8.72, 0.76, 27.32], [-4.06, -0.67, 26.61], [-4.91, -2.59, 26.73], [-6.16, -0.01, 26.18], [-5.28, 1.91, 25.83], [-8.64, -1.47, 25.45], [-8.05, 0.58, 25.28], [-11.37, -0.71, 38.05], [-7.05, -4.16, 37.42], [-6.24, -2.21, 37.31], [-8.35, -1.57, 37.04], [-8.89, -3.62, 36.55], [-10.34, -0.99, 36.55], [-10.95, -3.02, 36.11], [-11.84, 1.64, 35.43], [-5.46, -2.43, 35.49], [-8.23, -3.82, 34.77], [-9.73, -1.18, 34.14], [-10.31, -3.21, 34.0], [-11.01, 1.4, 33.37], [-11.69, -0.6, 33.34], [-7.41, -4.06, 32.86], [-6.87, -2.01, 32.7], [-0.92, 0.65, 32.07], [-9.43, -3.46, 32.04], [-10.96, -0.82, 31.39], [-6.86, -4.22, 30.73], [-6.0, -2.28, 30.7], [-8.15, -1.63, 30.08], [-8.89, -3.62, 29.96], [-10.18, -1.03, 29.44], [-10.91, -3.02, 29.38], [-11.74, 1.61, 28.69], [-5.39, -2.45, 28.65], [-8.08, -3.84, 28.05], [-9.65, -1.17, 27.24], [-10.04, -3.3, 27.37], [-10.94, 1.42, 26.56], [-11.71, -0.52, 26.68], [-7.43, -4.03, 26.2], [-6.76, -2.03, 25.72], [-9.74, -5.61, 25.57], [-9.39, -3.54, 25.37]], "relaxed_positions_A": [[-9.39, 2.04, 6.75], [-5.63, -1.78, 6.89], [-3.75, -2.21, 7.13], [-3.75, -0.22, 7.01], [-9.39, 0.3, 7.4], [-3.76, -2.32, 8.92], [-9.39, 0.44, 9.19], [-3.76, -2.17, 10.71], [-5.63, -1.65, 10.91], [-9.39, 0.29, 11.04], [-3.75, -0.05, 11.26], [-9.39, 2.11, 11.3], [-3.75, -2.0, 12.99], [-9.39, 0.17, 13.02], [-3.75, -0.18, 13.23], [-11.26, 1.76, 13.4], [-9.39, 2.28, 13.61], [-3.75, -0.33, 15.06], [-9.39, 2.42, 15.39], [-3.75, -0.19, 16.85], [-9.39, 0.33, 17.05], [-9.39, 2.27, 17.22], [-11.26, 1.92, 17.43], [-3.75, -1.96, 17.46], [-3.75, -0.01, 19.14], [-9.38, 2.12, 19.2], [-11.27, 1.79, 19.41], [-5.59, -2.36, 19.48], [-3.75, -1.8, 19.69], [-11.49, 1.52, 21.22], [-3.69, -1.59, 21.48], [-11.1, 1.31, 22.97], [-9.34, 0.86, 22.73], [-3.71, -1.73, 23.22], [-5.15, -2.76, 23.47], [-11.3, -0.34, 24.18], [-5.63, 2.04, 6.75], [-7.51, 4.27, 6.89], [-5.63, 3.84, 7.13], [-5.63, 5.83, 7.01], [-5.63, 0.3, 7.4], [-5.63, 3.74, 8.92], [-5.63, 0.44, 9.19], [-5.64, 3.88, 10.71], [-7.51, 4.41, 10.91], [-5.63, 0.29, 11.04], [-5.63, 6.0, 11.26], [-5.63, 2.11, 11.3], [-5.63, 4.05, 12.99], [-5.63, 0.17, 13.02], [-5.63, 5.88, 13.23], [-7.51, 1.76, 13.4], [-5.63, 2.28, 13.61], [-5.63, 5.72, 15.06], [-5.63, 2.42, 15.39], [-5.63, 5.86, 16.85], [-5.63, 0.33, 17.05], [-5.63, 2.27, 17.22], [-7.51, 1.92, 17.43], [-5.63, 4.1, 17.46], [-0.02, -0.01, 19.2], [-5.62, 2.16, 19.16], [-7.49, 1.77, 19.4], [-7.51, 3.71, 19.51], [-5.67, 4.27, 19.77], [-7.3, 1.52, 21.17], [-5.83, 4.43, 21.57], [-7.46, 1.14, 22.94], [-5.77, 2.33, 23.3], [-5.76, 4.4, 23.35], [-8.14, 3.09, 23.64], [-6.34, -0.34, 23.45], [-11.27, -4.01, 6.75], [-13.14, -1.78, 6.89], [-11.26, -2.21, 7.13], [-11.26, -0.22, 7.01], [-1.88, 0.3, 7.4], [-11.27, -2.32, 8.92], [-1.88, 0.44, 9.19], [-11.27, -2.17, 10.71], [-13.14, -1.65, 10.91], [-1.88, 0.29, 11.04], [-11.26, -0.05, 11.26], [-11.27, -3.94, 11.3], [-11.26, -2.0, 12.99], [-1.88, 0.17, 13.02], [-11.26, -0.18, 13.23], [-3.75, 1.76, 13.4], [-11.26, -3.77, 13.61], [-11.26, -0.33, 15.06], [-11.26, -3.63, 15.39], [-11.26, -0.19, 16.85], [-1.88, 0.33, 17.05], [-11.26, -3.78, 17.22], [-3.75, 1.92, 17.43], [-11.26, -1.96, 17.46], [-11.28, -0.03, 19.12], [-11.27, -3.87, 19.22], [-3.77, 1.81, 19.41], [-3.78, 3.75, 19.62], [-11.28, -1.76, 19.78], [-3.82, 1.67, 21.28], [-11.42, -1.42, 21.59], [-3.9, 1.77, 23.06], [-11.39, -3.51, 23.35], [-11.78, -1.76, 23.29], [-4.05, 3.92, 23.72], [-3.57, 0.02, 23.68], [-7.51, -4.01, 6.75], [-9.39, -1.78, 6.89], [-7.51, -2.21, 7.13], [-7.51, -0.22, 7.01], [-13.14, 0.3, 7.4], [-7.51, -2.32, 8.92], [-13.14, 0.44, 9.19], [-7.51, -2.17, 10.71], [-9.39, -1.65, 10.91], [-13.14, 0.29, 11.04], [-7.51, -0.05, 11.26], [-7.51, -3.94, 11.3], [-7.51, -2.0, 12.99], [-13.14, 0.17, 13.02], [-7.51, -0.18, 13.23], [-9.39, -4.3, 13.4], [-7.51, -3.77, 13.61], [-7.51, -0.33, 15.06], [-7.51, -3.63, 15.39], [-7.51, -0.19, 16.85], [-13.14, 0.33, 17.05], [-7.51, -3.78, 17.22], [-9.39, -4.13, 17.43], [-7.51, -1.96, 17.46], [-7.49, -0.05, 19.12], [-7.53, -3.9, 19.16], [-9.4, -4.23, 19.46], [-9.4, -2.23, 19.6], [-7.48, -1.82, 19.72], [-9.35, -4.14, 21.3], [-7.17, -1.86, 21.48], [-9.3, -3.87, 23.11], [-7.3, -3.96, 23.59], [-6.86, -2.07, 23.25], [-8.75, -1.89, 23.41], [-9.53, -5.79, 23.5], [-3.24, 1.31, 38.04], [-4.56, 3.91, 37.41], [-13.13, -0.19, 37.3], [-9.61, -5.61, 37.04], [-6.39, 4.45, 36.55], [-2.22, 1.03, 36.55], [-2.82, -1.0, 36.11], [-3.71, 3.66, 35.43], [-12.35, -0.42, 35.49], [-5.73, 4.25, 34.77], [-1.61, 0.84, 34.14], [-2.19, -1.19, 34.0], [-12.27, -2.63, 33.36], [-3.57, 1.42, 33.33], [-4.91, 4.01, 32.85], [-13.76, 0.01, 32.69], [-7.81, 2.67, 32.07], [-6.94, 4.61, 32.04], [-2.84, 1.2, 31.38], [-4.37, 3.85, 30.73], [-12.89, -0.26, 30.7], [-9.38, -5.67, 30.09], [-6.4, 4.45, 29.88], [-2.07, 0.89, 29.47], [-2.84, -1.04, 29.23], [-3.4, 3.59, 28.8], [-12.18, -0.44, 28.66], [-5.53, 4.18, 28.07], [-1.58, 0.8, 27.25], [-7.46, 4.74, 27.29], [-12.15, -2.66, 26.58], [-3.65, 1.37, 26.8], [-4.82, 3.98, 26.28], [-13.59, -0.03, 25.98], [-7.25, 2.58, 25.45], [-6.57, 4.52, 25.13], [-4.49, -2.73, 38.04], [-5.81, -0.13, 37.41], [-4.99, 1.83, 37.3], [-7.11, 2.46, 37.04], [-7.64, 0.41, 36.55], [-9.1, 3.05, 36.55], [-9.71, 1.02, 36.11], [-4.96, -0.38, 35.43], [-4.21, 1.6, 35.49], [-6.98, 0.21, 34.77], [-8.49, 2.86, 34.14], [-9.07, 0.83, 34.0], [-4.14, -0.61, 33.36], [-4.82, -2.61, 33.33], [-6.17, -0.02, 32.85], [-5.62, 2.03, 32.69], [-9.06, -1.37, 32.07], [-8.19, 0.57, 32.04], [-9.72, 3.22, 31.38], [-5.62, -0.19, 30.73], [-4.75, 1.76, 30.7], [-6.89, 2.38, 30.08], [-7.65, 0.41, 29.92], [-8.93, 3.01, 29.52], [-9.66, 1.04, 29.23], [-5.0, -0.39, 28.63], [-4.09, 1.54, 28.7], [-6.93, 0.2, 27.98], [-8.47, 2.87, 27.12], [-8.8, 0.77, 27.2], [-4.08, -0.66, 26.55], [-4.94, -2.58, 26.69], [-6.19, -0.02, 26.11], [-5.38, 1.94, 25.9], [-8.67, -1.47, 25.41], [-8.11, 0.6, 25.18], [-11.38, -0.71, 38.04], [-7.06, -4.16, 37.41], [-6.24, -2.21, 37.3], [-8.36, -1.57, 37.04], [-8.9, -3.62, 36.55], [-10.35, -0.99, 36.55], [-10.96, -3.02, 36.11], [-11.85, 1.64, 35.43], [-5.46, -2.43, 35.49], [-8.23, -3.82, 34.77], [-9.74, -1.18, 34.14], [-10.32, -3.21, 34.0], [-11.02, 1.4, 33.36], [-11.7, -0.6, 33.33], [-7.42, -4.06, 32.85], [-6.87, -2.01, 32.69], [-0.93, 0.65, 32.07], [-9.44, -3.46, 32.04], [-10.97, -0.82, 31.38], [-6.87, -4.22, 30.73], [-6.0, -2.28, 30.7], [-8.13, -1.65, 30.07], [-8.93, -3.6, 29.88], [-10.19, -1.0, 29.48], [-10.92, -3.05, 29.41], [-11.79, 1.62, 28.6], [-5.3, -2.48, 28.66], [-8.15, -3.82, 27.99], [-9.7, -1.16, 27.22], [-10.17, -3.27, 27.29], [-10.9, 1.42, 26.48], [-11.72, -0.49, 26.64], [-7.39, -4.05, 26.16], [-6.79, -2.04, 25.7], [-9.77, -5.62, 25.56], [-9.4, -3.53, 25.32]], "largest_force_eV_per_A": 0.07}, "notes_on_the_results": {"warnings": ["The Fermi level has reached r²SCAN's own conduction band, whose carriers hold it back, so the barriers are less sure. The edges are read just behind the relaxed atoms.", "The joined cell has rearranged, moving an atom of O in AlNbO₄ by 1.5 Å, and another search could end elsewhere."]}, "run_times": ["structure search with the learned potential PET-MAD and D3 (252 atoms): 913 s on 16 vCPUs (AMD EPYC).", "r²SCAN+rVV10 potentials and edges of a bulk crystal in our DFT code (12 atoms): 6 s on 16 vCPUs (AMD EPYC).", "HSE06 band edges of a bulk crystal in our DFT code (12 atoms): 10 s on 16 vCPUs (AMD EPYC).", "r²SCAN+rVV10 relaxation of a slab in our DFT code, 7 runs (108 to 252 atoms): 170 to 1,965 s each on 16 vCPUs (AMD EPYC).", "r²SCAN+rVV10 single point of a slab in our DFT code, 3 runs (252 atoms): 232 to 282 s each on 60 vCPUs (AMD EPYC, Intel Xeon).", "r²SCAN+rVV10 single point of a slab in our DFT code, 4 runs (108 to 144 atoms): 48 to 230 s each on 16 vCPUs (AMD EPYC, Intel Xeon)."]}